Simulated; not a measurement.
{"material": "P-3m1 Ge₂Sb₂Te₅(0001) on P-3m1 MgI₂(0001)", "family": "junctions of semiconductors and insulators", "design": {"substrate": "MgI2", "film": "Ge2Sb2Te5", "fit": 1}, "method": "One abrupt interface between two stoichiometric slabs in vacuum, at 0 K, with the film strained to the substrate. Indices are on the axes of each space group's standard setting. Each crystal was relaxed beforehand in r²SCAN+rVV10 in VASP. The learned potential PET-MAD ranked its faces and endings, and with D3 chose the arrangement, and but for magnetic metals and some other magnets set the film's thinning and inner displacements and each slab's far face, which DFT holds as they are. r²SCAN+rVV10 in our DFT code (PAW, 480 eV, dipole correction) relaxed up to 6 Å on each side of the interface, and the same atoms of each slab alone, for up to three pairs of endings. The values are those of the pair with the highest work of separation less the cost of its two cuts, which is the potential's less what the bare slabs gain in DFT. Band edges are those of the unstrained bulk crystals in HSE06, plus any spin–orbit shift from r²SCAN in VASP, lined up by the atoms' potentials in each slab's middle, and followed to the interface along any field there.", "check_against_measurements": {"summary": "The valence offsets were compared with published measurements on 103 pairs, whatever face was measured, and the conduction offsets on 40, many of them derived from measured gaps. They were 0.91 and 0.93 eV off (root mean square). Half of the valence offsets were within 0.38 eV, but 19 missed by over 1 eV, and the worst by 3.9 eV. Sorted afterwards, those with a face that is said to be made neutral by a partly filled plane, or with a warning of a field, did no better than predicting no change, and those with a gap of over 6 eV were about 1.2 eV off. The work and the dipole are unchecked. About a fifth of the library was added after this comparison: most of its magnets, ordered alloys and semimetals, every crystal of over 24 atoms, and those with Pr, Nd or a noble gas.", "properties": {"valence offset": {"bar": "missed, with a mean error in a change of 0.92 eV, against a bar of 0.35 and 1.76 for predicting no change", "least_change_taken_as_resolved": "0.95 eV"}, "conduction offset": {"bar": "missed, with a mean error in a change of 0.70 eV, against a bar of 0.35 and 1.42 for predicting no change", "least_change_taken_as_resolved": "0.95 eV"}}}, "warnings": ["Spin–orbit coupling may close or invert Ge₂Sb₂Te₅'s gap, which these edges don't allow for, so they may be out by a few tenths of an eV.", "Ge₂Sb₂Te₅ is a small ordered cell, which stands for a crystal whose mixed atoms are usually disordered. Its gap and band edges may differ from a random one's by a few tenths of an eV.", "Nothing tests how far the two crystals would react in time, or whether this interface could be grown. Other faces, endings or oxygen contents can give very different values."], "caution": "Some of these results are doubtful; see the notes after them.", "substrate": {"formula": "MgI2", "space_group": "P-3m1", "lattice_lengths_A": [4.155, 4.155, 6.869], "face": "(0001)", "cells_in_the_ending": 1, "outer_planes_before_relaxing": "I, Mg at 1.7 Å", "on_the_relaxed_bare_face": "each element's outermost atom lies at a depth of 0.0 Å for I and 1.7 Å for Mg", "hse06_gap_eV": 4.14, "r2scan_rvv10_gap_without_spin_orbit_coupling_eV": 4.08, "spin_orbit_coupling_included": true, "bare_ionisation_energy_eV": 6.63, "bare_electron_affinity_eV": 2.49}, "film": {"formula": "Ge2Sb2Te5", "space_group": "P-3m1", "lattice_lengths_A": [4.243, 4.243, 17.33], "face": "(0001)", "cells_in_the_ending": 1, "outer_planes_before_relaxing": "Te, Sb at 1.7 Å", "on_the_relaxed_bare_face": "each element's outermost atom lies at a depth of 0.0 Å for Te, 1.7 Å for Sb and 5.5 Å for Ge", "note": "The lattice lengths are the unstrained crystal's, and the bare levels the strained film's.", "hse06_gap_eV": 0.33, "r2scan_rvv10_gap_without_spin_orbit_coupling_eV": 0.37, "spin_orbit_coupling_included": true, "bare_ionisation_energy_eV": 4.55, "bare_electron_affinity_eV": 4.22}, "fit": "1 cell of Ge₂Sb₂Te₅(0001) on 1 of MgI₂(0001), with [2-1-10] along [11-20], in 15.0 Å² and 27 atoms; the film is strained by −2.1% and −2.1% in the plane and +2.2% along its normal", "values": {"valence_offset_eV": 2.24, "conduction_offset_eV": -1.57, "work_of_separation_J_per_m2": 0.24, "shortest_distance_across_A": 4.18, "interface_dipole_eV": 0.16, "alignment": "straddling (type I), with the lower conduction edge in Ge₂Sb₂Te₅ and the higher valence edge in Ge₂Sb₂Te₅"}, "standard_errors": {}, "definitions": {"valence_offset_eV": "The film's valence edge less the substrate's.", "conduction_offset_eV": "The film's conduction edge less the substrate's.", "work_of_separation_J_per_m2": "The energy to part the interface into two relaxed slabs, with the film still strained.", "shortest_distance_across_A": "The shortest distance between an atom of the substrate and one of the film.", "interface_dipole_eV": "How far joining raises the film's levels against the substrate's, from where a common vacuum level puts them."}, "search": ["the learned potential PET-MAD, with D3's dispersion, relaxed 32 placings, and has a work of separation of 0.24 J/m² for this one", "MgI₂ ends, before relaxing and in one cell of its face, in I, Mg at 1.7 Å", "Ge₂Sb₂Te₅ ends, before relaxing and in one cell of its face, in Te, Sb at 1.7 Å"], "other_endings": [], "bonding": "shortest distance across 4.18 Å (Te–I, the film's atom first); contacts within 1.17 times their covalent radii and 0.7 Å of both atoms' shortest: none", "structure": {"cell_A": [[4.155, 0.0, 0.0], [-2.078, 3.599, 0.0], [0.0, 0.0, 67.2]], "symbols": "I Mg I I Mg I I Mg I Te Sb Te Ge Te Ge Te Sb Te Te Sb Te Ge Te Ge Te Sb Te", "substrate_atoms": 9, "positions_from_the_learned_potential_A": [[2.07, 1.2, 7.3], [2.07, 3.59, 8.96], [-0.0, 2.39, 10.62], [2.08, 1.2, 14.14], [0.0, 0.0, 15.8], [-0.0, 2.4, 17.47], [0.0, 0.01, 20.97], [-0.0, 2.41, 22.62], [2.08, 1.21, 24.28], [2.1, 1.19, 59.9], [-2.05, 3.59, 58.15], [0.02, 2.39, 56.09], [2.1, 1.19, 54.4], [-2.06, 3.59, 52.65], [0.02, 2.39, 50.9], [2.09, 1.19, 49.2], [-2.06, 3.59, 47.13], [0.02, 2.39, 45.39], [2.1, 1.19, 42.2], [-2.06, 3.59, 40.46], [0.02, 2.39, 38.39], [2.1, 1.19, 36.69], [-2.06, 3.59, 34.94], [0.02, 2.39, 33.19], [2.1, 1.19, 31.51], [-2.06, 3.59, 29.45], [0.02, 2.39, 27.71]], "relaxed_positions_A": [[2.07, 1.2, 7.3], [2.07, 3.59, 8.96], [-0.0, 2.39, 10.62], [2.08, 1.2, 14.14], [0.0, 0.0, 15.8], [0.0, 2.4, 17.47], [-0.0, 0.01, 20.97], [-0.0, 2.41, 22.63], [2.08, 1.21, 24.29], [2.09, 1.2, 59.92], [-2.06, 3.59, 58.18], [0.01, 2.39, 56.12], [2.09, 1.19, 54.43], [-2.06, 3.59, 52.67], [0.01, 2.39, 50.92], [2.09, 1.19, 49.23], [-2.06, 3.59, 47.15], [0.01, 2.39, 45.41], [2.09, 1.19, 42.23], [-2.06, 3.59, 40.48], [0.01, 2.39, 38.41], [2.09, 1.19, 36.72], [-2.06, 3.59, 34.97], [0.01, 2.39, 33.21], [2.1, 1.19, 31.51], [-2.07, 3.59, 29.47], [0.02, 2.39, 27.73]], "largest_force_eV_per_A": 0.015}, "notes_on_the_results": {"warnings": ["The joined cell has rearranged, moving an atom of I in MgI₂ by 2.4 Å, and another search could end elsewhere.", "Alone, the slab of MgI₂ has rearranged, moving an atom of I by 2.4 Å, much as in the joined cell. Its bare levels are that slab's, and the work is measured against it."]}, "run_times": ["structure search with the learned potential PET-MAD and D3 (27 atoms): 72 s on 16 vCPUs (Intel Xeon).", "r²SCAN+rVV10 potentials and edges of a bulk crystal in our DFT code, 2 runs (3 to 9 atoms): 5 to 9 s each on 16 vCPUs (AMD EPYC).", "HSE06 band edges of a bulk crystal in our DFT code, 2 runs (3 to 9 atoms): 6 to 17 s each on 16 vCPUs (AMD EPYC).", "r²SCAN+rVV10 relaxation of a slab in our DFT code, 3 runs (9 to 27 atoms): 17 to 237 s each on 16 vCPUs (AMD EPYC).", "r²SCAN+rVV10 single point of a slab in our DFT code, 3 runs (9 to 27 atoms): 9 to 24 s each on 16 vCPUs (AMD EPYC, Intel Xeon)."]}